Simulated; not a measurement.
{"formula": "Ba3Gd2MoO9", "space_group": "C2/c", "property": "magnetic ground state among collinear orders", "method": {"name": "r²SCAN", "program": "dft", "known_error": "On compounds whose moments are Gd's in our tests, it told rightly whether a magnet has a net moment or is an antiferromagnet in 74 of 88, and gave a net moment to 14 of the 68 antiferromagnets. Its competing phases and elements may have used any of our builds. Put on one zero, their energies agreed within 0.13 meV per atom in nine of ten, but about one magnetic run in fifty ended in another state."}, "notes": ["The moments are spins alone, and a site's is that within a sphere whose radius is about 0.4 of its atom's shortest bond.", "The gap in r²SCAN is typically 20 to 30% too narrow, by our tests."], "caution": "Some of these results are doubtful; see the notes after them.", "structure": {"cell": {"a": 10.578, "b": 6.004, "c": 14.899, "beta": 90.75}, "sites": [["Ba", "4e", 0, 0.0054, 0.25], ["Ba", "8f", 0.1652, 0.5, 0.4158], ["Gd", "8f", 0.1685, 0.4964, 0.6669], ["Mo", "4a", 0, 0, 0], ["O", "4e", 0, 0.4871, 0.25], ["O", "8f", 0.0634, 0.2634, 0.5591], ["O", "8f", 0.0913, 0.1883, 0.0838], ["O", "8f", 0.1467, -0.0012, 0.9234], ["O", "8f", 0.2274, 0.1816, 0.729]], "relaxed_in": "r²SCAN", "starting_structure": "a guess, made by putting other elements into another crystal's structure, and relaxing or resizing it with learned potentials"}, "values": {"magnetic_order": "antiferromagnetic", "kind_of_order_is_decided_in_this_method": false, "net_moment_μB_per_formula_unit": 0.0, "site_moments_μB": {"Gd": [6.8, -6.8]}, "list_of_orders": [{"order": "the ground state's order (spins opposed in all of the Gd–Gd pairs at 4.24 Å, all at 4.37 Å and none at 6.06 Å)", "energy_meV_per_magnetic_atom": -0.3}, {"order": "spins opposed in all of the Gd–Gd pairs at 4.24 Å, all at 4.37 Å and all at 6.06 Å", "energy_meV_per_magnetic_atom": -0.3}, {"order": "spins opposed in all of the Gd–Gd pairs at 4.24 Å, none at 4.37 Å and none at 6.06 Å", "energy_meV_per_magnetic_atom": -0.1}, {"order": "spins opposed in half of the Gd–Gd pairs at 4.24 Å, half at 4.37 Å and half at 6.06 Å", "energy_meV_per_magnetic_atom": -0.1}, {"order": "parallel spins", "energy_meV_per_magnetic_atom": 0}]}, "ground_state": {"method": "r²SCAN", "program": "dft", "energy_above_hull_meV_per_atom": 1}, "notes_on_the_results": {"notes": ["By their coarse meshes of k-points, the list's energies can be several meV off.", "The lowest orders that were compared lie within 1 meV per magnetic atom of each other, so in this method the crystal would order only below about 10 K, if at all, unless other pairs of spins couple more strongly.", "The magnetic order is undecided, since the lowest states are too close to rank with confidence. One of them has a net moment of 7.0 μB per formula unit, and the values are for another. Spins are opposed in all of the Gd–Gd pairs at 4.24 Å and in all at 4.37 Å. The spins form alternating (1 1 −1) layers, 2.5 Å apart. The pairs that O bridges at over 140° are Gd–O–Gd at 4.24 Å (151°) and 4.37 Å (175°), all opposed.", "This is the lowest state found from 11 collinear starts. The list's distances and energies, per Gd, are from rougher runs with fewer k-points, on the structure relaxed from parallel spins. With the full k-points, and relaxed only where that promised a gain, this state lies 0.3 meV per Gd below parallel spins. Relaxing this order promised next to no gain, so its structure is the one to which the parallel start relaxed. The gap depends on the order: in r²SCAN and on the same k-points, another state, with a net moment of 7.0 μB per formula unit, has a gap that is 0.17 eV narrower. In the rougher runs, an opposed order at −0.3 meV per Gd has a gap in r²SCAN that is 0.27 eV wider than parallel spins'. The list leaves out further states, from −0.1 up."]}}